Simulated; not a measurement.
{"series": "Adsorption of ethyl compounds, EtX, on Si(100)-(2×1), with one H on each dimer atom", "what_changes": "the head group X", "about": "These values are gathered from the members' own records, and the series may have further members that aren't given here. A pair of members is compared in the methods that have both. The methods disagree on it if two put it in opposite orders, each by more than any stated margin, and it's otherwise too close to tell if one is within that margin. Signs are counted likewise. A percentage is null where the mean size is within the margin. Agreement between methods doesn't show that they're right.", "quantities": [{"quantity": "adsorption energy, in eV", "methods_and_checks": ["Plane-wave PAW DFT, with one adsorbate in a periodic slab's cell. A learned potential proposed the poses, r²SCAN+rVV10 relaxed the best, and the other functionals took its lowest structure, which they relaxed again on metals and left as it was elsewhere, so another form may be lower in them. Each value is for the lowest structure found in which the adsorbate stays whole, counted from the clean slab and the free adsorbate, and is negative for binding. A member that reacted in every start, or in effect in its lowest structure, is missing. Reactions weren't searched for and no barrier was calculated, so a member with no remark on a lower product may be only metastable too. Members can also differ in their cell, as each one's coverage shows, and unlike surfaces in their slab's thickness and in how fully they're ended."], "members": [{"member": "C2H6", "note": "0.8 per nm²; no bond to the surface; its class is unchecked against measurements", "r²SCAN+rVV10": -0.18, "rev-vdW-DF2": -0.18, "RPBE-D3": -0.19, "HSE06-D3": -0.23, "ωB97M-V": -0.23}, {"member": "EtNH2", "note": "0.8 per nm²; no bond to the surface; its class is unchecked against measurements", "r²SCAN+rVV10": -0.32, "rev-vdW-DF2": -0.3, "RPBE-D3": -0.28, "HSE06-D3": -0.35, "ωB97M-V": -0.39}, {"member": "EtOH", "note": "0.8 per nm²; no bond to the surface; its class is unchecked against measurements", "r²SCAN+rVV10": -0.33, "rev-vdW-DF2": -0.3, "RPBE-D3": -0.26, "HSE06-D3": -0.33, "ωB97M-V": -0.39}, {"member": "EtSH", "note": "0.8 per nm²; no bond to the surface; its class is unchecked against measurements", "r²SCAN+rVV10": -0.28, "rev-vdW-DF2": -0.28, "RPBE-D3": -0.27, "HSE06-D3": -0.38, "ωB97M-V": -0.36}, {"member": "EtCOOH", "note": "0.8 per nm²; no bond to the surface; the search also met a lower product of a reaction, at -0.67 eV in r²SCAN+rVV10; its class is unchecked against measurements", "r²SCAN+rVV10": -0.36, "rev-vdW-DF2": -0.34, "RPBE-D3": -0.28, "HSE06-D3": -0.39, "ωB97M-V": -0.44}, {"member": "EtI", "note": "0.8 per nm²; no bond to the surface; its class is unchecked against measurements", "r²SCAN+rVV10": -0.3, "rev-vdW-DF2": -0.3, "RPBE-D3": -0.3, "HSE06-D3": -0.44, "ωB97M-V": -0.39}], "agreement": {"margin": 0.05, "all methods": {"on_each_member's_sign": {"agree": 6, "disagree": 0}, "on_each_pair's_order": {"agree": 5, "disagree": 0, "too_close_to_tell": 10}}, "rev-vdW-DF2 against r²SCAN+rVV10": {"on_each_member's_sign": {"agree": 6, "disagree": 0}, "on_each_pair's_order": {"agree": 6, "disagree": 0, "too_close_to_tell": 9}, "mean_difference": 0.0117, "mean_absolute_difference_as_percent_of_the_mean_size": 4.0, "mean_absolute_difference_in_changes_between_members_as_percent_of_their_mean_size": 21.5}, "RPBE-D3 against r²SCAN+rVV10": {"on_each_member's_sign": {"agree": 6, "disagree": 0}, "on_each_pair's_order": {"agree": 5, "disagree": 0, "too_close_to_tell": 10}, "mean_difference": 0.0317, "mean_absolute_difference_as_percent_of_the_mean_size": 11.9, "mean_absolute_difference_in_changes_between_members_as_percent_of_their_mean_size": 64.5}, "HSE06-D3 against r²SCAN+rVV10": {"on_each_member's_sign": {"agree": 6, "disagree": 0}, "on_each_pair's_order": {"agree": 5, "disagree": 0, "too_close_to_tell": 10}, "mean_difference": -0.0583, "mean_absolute_difference_as_percent_of_the_mean_size": 19.8, "mean_absolute_difference_in_changes_between_members_as_percent_of_their_mean_size": 86.9}, "ωB97M-V against r²SCAN+rVV10": {"on_each_member's_sign": {"agree": 6, "disagree": 0}, "on_each_pair's_order": {"agree": 6, "disagree": 0, "too_close_to_tell": 9}, "mean_difference": -0.0717, "mean_absolute_difference_as_percent_of_the_mean_size": 24.3, "mean_absolute_difference_in_changes_between_members_as_percent_of_their_mean_size": 25.2}}}]}